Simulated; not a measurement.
{"formula": "MnSc7Br12", "space_group": "R-3", "property": "band gap", "method": {"name": "HSE06, without phonons or spin–orbit coupling", "program": "dft", "known_error": "In our tests on 44 magnetic insulators of 3d metals, HSE06 missed the measured gap, mostly an edge of absorption, by 0.7 eV on average, and was usually too wide."}, "notes": ["Whether the gap is direct is judged in the zone of the magnetic cell, which is twice as large as the crystal's primitive cell and folds its bands.", "HSE06 can hold up moments and open a false gap in a compound that is really a metal, as many with one d electron or a mixed valence are.", "The remaining notes are on the crystal's structure and ground state.", "Without a U, r²SCAN+rVV10 can turn an insulating oxide or halide with moments into a metal.", "r²SCAN+rVV10 can give a metal moments that are too large, or that the real one lacks, and can choose the wrong order."], "caution": "The crystal's structure or ground state is in some doubt; see the notes after the results.", "structure": {"cell": {"a": 13.815, "c": 9.51}, "sites": [["Mn", "3a", 0, 0, 0], ["Sc", "3b", 0, 0, 0.5], ["Sc", "18f", 0.0451, 0.1617, 0.858], ["Br", "18f", 0.0214, 0.5871, 0.6614], ["Br", "18f", 0.0506, 0.1773, 0.3364]], "relaxed_in": "r²SCAN+rVV10", "starting_structure": "a guess, made by putting other elements into another crystal's structure, and relaxing or resizing it with learned potentials"}, "values": {"band_gap_eV": 0.29, "gap_type": "indirect", "least_direct_gap_eV": 0.36, "sizes_of_the_largest_moments_within_atomic_spheres_μB": {"Mn": 0.91, "Sc": 0.21}}, "ground_state": {"method": "r²SCAN+rVV10", "program": "dft", "energy_above_hull_meV_per_atom": 16, "band_gap_eV": 0.0, "magnetic_order": "antiferromagnetic"}, "notes_on_the_results": {"notes": ["The remaining notes are on the crystal's structure and ground state.", "In its magnetic order, a distortion strains the crystal by up to 0.2% and shifts atoms by up to 0.03 Å, which is averaged out in the structure that is given."]}, "run_times": {"this_property": ["HSE06 single point with band energies, 3 runs (40 atoms, 4 k-points, spin-polarised): from 2.5 min (bands at 6 k-points) to 4.9 min (bands at 7 k-points) on 32 vCPUs (Intel Xeon), summing to 10 min.", "PBEsol+U single point, 4 runs (40 atoms, 4 k-points, spin-polarised): 52 to 73 s each on 4 vCPUs (Intel Xeon), summing to 4.2 min.", "PBEsol+U search for the lowest filling of the orbitals (40 atoms, 4 k-points, spin-polarised, light settings): 2.8 min on 4 vCPUs (Intel Xeon).", "Together these used 6.0 vCPU-hours."]}}